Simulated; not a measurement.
{"material": "I4/mmm KAgO(110) on I4₁/amd TiO₂(101)", "family": "junctions of semiconductors and insulators", "design": {"substrate": "TiO2 I4_1/amd", "film": "KAgO", "fit": 1}, "method": "One abrupt interface between two stoichiometric slabs in vacuum, at 0 K, with the film strained to the substrate. Indices are on the axes of each space group's standard setting. Each crystal was relaxed beforehand in r²SCAN+rVV10 in VASP. The learned potential PET-MAD ranked its faces and endings, and with D3 chose the arrangement, and but for magnetic metals and some other magnets set the film's thinning and inner displacements and each slab's far face, which DFT holds as they are. r²SCAN+rVV10 in our DFT code (PAW, 480 eV, dipole correction) relaxed up to 6 Å on each side of the interface, and the same atoms of each slab alone, for up to three pairs of endings. The values are those of the pair with the highest work of separation less the cost of its two cuts, which is the potential's less what the bare slabs gain in DFT. Band edges are those of the unstrained bulk crystals in HSE06, plus any spin–orbit shift from r²SCAN in VASP, lined up by the atoms' potentials in each slab's middle, and followed to the interface along any field there.", "check_against_measurements": {"summary": "The valence offsets were compared with published measurements on 103 pairs, whatever face was measured, and the conduction offsets on 40, many of them derived from measured gaps. They were 0.91 and 0.93 eV off (root mean square). Half of the valence offsets were within 0.38 eV, but 19 missed by over 1 eV, and the worst by 3.9 eV. Sorted afterwards, those with a face that is said to be made neutral by a partly filled plane, or with a warning of a field, did no better than predicting no change, and those with a gap of over 6 eV were about 1.2 eV off. The work and the dipole are unchecked. About a fifth of the library was added after this comparison: most of its magnets, ordered alloys and semimetals, every crystal of over 24 atoms, and those with Pr, Nd or a noble gas.", "properties": {"valence offset": {"bar": "missed, with a mean error in a change of 0.92 eV, against a bar of 0.35 and 1.76 for predicting no change", "least_change_taken_as_resolved": "0.95 eV"}, "conduction offset": {"bar": "missed, with a mean error in a change of 0.70 eV, against a bar of 0.35 and 1.42 for predicting no change", "least_change_taken_as_resolved": "0.95 eV"}}}, "known_limit": "Our DFT code often warns that a k-mesh, which is shifted off Γ, lacks the crystal's symmetry. For 107 bulk crystals with that warning, the HSE06 gaps were within 0.1 eV of VASP's. Its effect on the slabs is untested.", "warnings": ["Nothing tests how far the two crystals would react in time, or whether this interface could be grown. Other faces, endings or oxygen contents can give very different values."], "substrate": {"formula": "TiO2", "space_group": "I4_1/amd", "lattice_lengths_A": [3.785, 3.785, 9.516], "face": "(101)", "cells_in_the_ending": 1, "outer_planes_before_relaxing": "O, TiO at 0.8 Å, TiO at 1.5 Å, O at 2.3 Å", "on_the_relaxed_bare_face": "each element's outermost atom lies at a depth of 0.0 Å for O and 0.8 Å for Ti", "hse06_gap_eV": 3.59, "r2scan_rvv10_gap_without_spin_orbit_coupling_eV": 2.48, "spin_orbit_coupling_included": false, "bare_ionisation_energy_eV": 8.53, "bare_electron_affinity_eV": 4.94}, "film": {"formula": "KAgO", "space_group": "I4/mmm", "lattice_lengths_A": [9.773, 9.773, 5.406], "face": "(110)", "cells_in_the_ending": 1, "outer_planes_before_relaxing": "K₂AgO₂, Ag₂ at 2.2 Å", "on_the_relaxed_bare_face": "each element's outermost atom lies at a depth of 0.0 Å for K, 0.2 Å for Ag and 0.2 Å for O", "note": "The lattice lengths are the unstrained crystal's, and the bare levels the strained film's.", "hse06_gap_eV": 2.96, "r2scan_rvv10_gap_without_spin_orbit_coupling_eV": 1.88, "spin_orbit_coupling_included": true, "bare_ionisation_energy_eV": 4.31, "bare_electron_affinity_eV": 1.35}, "fit": "1 cell of KAgO(110) on 2 of TiO₂(101), with [001] along [1-1-1], in 38.8 Å² and 108 atoms; the film is strained by +3.0% and +0.7% in the plane and −1.1% along its normal", "values": {"valence_offset_eV": 0.06, "conduction_offset_eV": -0.57, "work_of_separation_J_per_m2": 1.02, "shortest_distance_across_A": 2.05, "interface_dipole_eV": -4.16, "alignment": "between types I and II, as the two valence edges are nearly level"}, "standard_errors": {}, "definitions": {"valence_offset_eV": "The film's valence edge less the substrate's.", "conduction_offset_eV": "The film's conduction edge less the substrate's.", "work_of_separation_J_per_m2": "The energy to part the interface into two relaxed slabs, with the film still strained.", "shortest_distance_across_A": "The shortest distance between an atom of the substrate and one of the film.", "interface_dipole_eV": "How far joining raises the film's levels against the substrate's, from where a common vacuum level puts them."}, "search": ["the learned potential PET-MAD, with D3's dispersion, relaxed 32 placings, and has a work of separation of 1.07 J/m² for this one", "TiO₂ ends, before relaxing and in one cell of its face, in O, TiO at 0.8 Å, TiO at 1.5 Å, O at 2.3 Å", "KAgO ends, before relaxing and in one cell of its face, in K₂AgO₂, Ag₂ at 2.2 Å"], "other_endings": [], "bonding": "shortest distance across 2.05 Å (O–Ti, the film's atom first); contacts within 1.17 times their covalent radii and 0.7 Å of both atoms' shortest: O–Ti 5.2 per nm² at 2.05–2.15 Å, K–O 15.5 per nm² at 2.41–3.10 Å", "structure": {"cell_A": [[1.893, 5.121, 0.0], [-7.571, 0.0, 0.0], [0.0, 0.0, 53.76]], "symbols": "O Ti O O Ti O O Ti O O Ti O O Ti O O Ti O O Ti O O Ti O O Ti O O Ti O O Ti O O Ti O O Ti O O Ti O O Ti O O Ti O O Ti O O Ti O O Ti O O Ti O O Ti O O Ti O O Ti O O Ti O K K Ag O O Ag Ag O O Ag K K K K Ag O O Ag Ag O O Ag K K K K Ag O O Ag Ag O O Ag K K", "substrate_atoms": 72, "positions_from_the_learned_potential_A": [[-3.79, 0.95, 7.27], [-3.79, 2.56, 8.13], [-1.89, 3.06, 7.91], [-3.79, 4.52, 8.68], [-1.9, 4.89, 8.7], [-3.79, 1.63, 9.64], [-1.89, 4.5, 10.74], [-3.78, 1.14, 11.53], [-1.89, 1.54, 11.66], [-3.79, 3.02, 12.21], [-1.89, 3.39, 12.36], [-3.79, 0.11, 13.09], [-1.89, 3.05, 14.26], [-1.89, 4.9, 15.0], [-1.89, 0.14, 15.14], [-3.79, 1.62, 15.73], [-1.89, 1.99, 15.88], [-1.89, 3.83, 16.61], [-1.89, 1.65, 17.78], [-1.89, 3.5, 18.52], [-3.79, 3.86, 18.66], [-3.79, 0.22, 19.25], [-1.89, 0.59, 19.39], [-1.89, 2.43, 20.13], [-1.89, 0.25, 21.3], [-1.89, 2.1, 22.03], [-3.79, 2.47, 22.17], [-1.89, 3.94, 22.76], [-3.79, 4.3, 22.94], [-1.9, 1.03, 23.62], [-3.78, 3.98, 24.82], [-1.91, 0.76, 25.52], [-3.81, 1.13, 25.7], [-1.89, 2.64, 26.32], [-3.78, 2.97, 26.54], [-3.87, 4.78, 27.13], [-0.0, 0.95, 7.27], [-0.0, 2.56, 8.13], [-5.68, 3.06, 7.91], [-0.0, 4.52, 8.68], [-5.69, 4.89, 8.7], [-0.0, 1.63, 9.64], [-5.68, 4.5, 10.74], [0.0, 1.14, 11.53], [-5.68, 1.54, 11.66], [-0.0, 3.02, 12.21], [-5.68, 3.39, 12.36], [-0.0, 0.11, 13.09], [-5.68, 3.05, 14.26], [-5.68, 4.9, 15.0], [-5.68, 0.14, 15.14], [-0.0, 1.62, 15.73], [-5.68, 1.99, 15.88], [-5.68, 3.83, 16.61], [-5.68, 1.65, 17.78], [-5.68, 3.5, 18.52], [0.0, 3.86, 18.66], [-0.0, 0.22, 19.25], [-5.68, 0.59, 19.39], [-5.68, 2.43, 20.13], [-5.68, 0.25, 21.3], [-5.68, 2.1, 22.03], [-0.0, 2.47, 22.16], [-5.68, 3.94, 22.76], [0.0, 4.3, 22.91], [-5.71, 1.03, 23.63], [0.02, 3.98, 24.78], [-5.7, 0.7, 25.55], [-0.01, 1.14, 25.72], [-5.68, 2.6, 26.38], [-0.02, 3.03, 26.45], [-0.04, 4.82, 27.04], [-1.06, 1.0, 46.49], [-2.27, 4.37, 46.48], [-5.45, 2.69, 46.27], [0.19, 3.45, 46.25], [-3.53, 1.93, 46.25], [-3.51, 1.93, 44.21], [0.18, 3.43, 44.21], [-3.52, 1.94, 42.17], [0.19, 3.41, 42.17], [-5.45, 2.68, 42.14], [-2.36, 4.42, 42.03], [-0.98, 0.93, 42.03], [-0.03, 3.49, 39.55], [-3.3, 1.85, 39.55], [-6.4, 0.12, 39.44], [-0.76, 0.86, 39.42], [-2.58, 4.5, 39.41], [-2.57, 4.5, 37.37], [-0.77, 0.85, 37.37], [-2.58, 4.5, 35.33], [-0.76, 0.85, 35.33], [-6.4, 0.12, 35.3], [-3.3, 1.86, 35.2], [-0.03, 3.49, 35.2], [-1.01, 0.88, 32.78], [-2.35, 4.48, 32.75], [-5.45, 2.69, 32.48], [0.16, 3.38, 32.53], [-3.49, 2.0, 32.51], [-3.32, 2.23, 30.48], [-0.08, 3.01, 30.54], [-3.53, 2.38, 28.42], [-0.07, 2.63, 28.5], [-5.58, 2.26, 28.87], [-1.91, 4.7, 28.62], [-0.2, 0.11, 28.66]], "relaxed_positions_A": [[-3.79, 0.95, 7.27], [-3.79, 2.56, 8.13], [-1.89, 3.06, 7.91], [-3.79, 4.52, 8.68], [-1.9, 4.89, 8.7], [-3.79, 1.63, 9.64], [-1.89, 4.5, 10.74], [-3.78, 1.14, 11.53], [-1.89, 1.54, 11.66], [-3.79, 3.02, 12.21], [-1.89, 3.39, 12.36], [-3.79, 0.11, 13.09], [-1.89, 3.05, 14.26], [-1.89, 4.9, 15.0], [-1.89, 0.14, 15.14], [-3.79, 1.62, 15.73], [-1.89, 1.99, 15.88], [-1.89, 3.83, 16.61], [-1.89, 1.65, 17.78], [-1.89, 3.5, 18.52], [-3.79, 3.86, 18.66], [-3.79, 0.22, 19.25], [-1.89, 0.59, 19.39], [-1.89, 2.43, 20.13], [-1.89, 0.25, 21.3], [-1.89, 2.1, 22.03], [-3.79, 2.47, 22.19], [-1.89, 3.94, 22.77], [-3.79, 4.31, 22.92], [-1.89, 1.03, 23.63], [-3.77, 3.98, 24.83], [-1.91, 0.77, 25.54], [-3.81, 1.13, 25.71], [-1.89, 2.63, 26.34], [-3.77, 2.99, 26.51], [-3.88, 4.77, 27.14], [-0.0, 0.95, 7.27], [-0.0, 2.56, 8.13], [-5.68, 3.06, 7.91], [-0.0, 4.52, 8.68], [-5.69, 4.89, 8.7], [-0.0, 1.63, 9.64], [-5.68, 4.5, 10.74], [0.0, 1.14, 11.53], [-5.68, 1.54, 11.66], [0.0, 3.02, 12.21], [-5.68, 3.39, 12.36], [0.0, 0.11, 13.09], [-5.68, 3.05, 14.26], [-5.68, 4.9, 15.0], [-5.68, 0.14, 15.14], [0.0, 1.62, 15.73], [-5.68, 1.99, 15.88], [-5.68, 3.83, 16.61], [-5.68, 1.65, 17.78], [-5.68, 3.5, 18.52], [0.0, 3.86, 18.66], [0.0, 0.22, 19.25], [-5.68, 0.59, 19.39], [-5.68, 2.43, 20.13], [-5.68, 0.25, 21.3], [-5.68, 2.1, 22.03], [-0.0, 2.47, 22.17], [-5.68, 3.94, 22.76], [-0.0, 4.31, 22.89], [-5.71, 1.03, 23.64], [0.02, 3.98, 24.79], [-5.7, 0.71, 25.56], [-0.01, 1.13, 25.74], [-5.69, 2.59, 26.4], [-0.02, 3.05, 26.43], [-0.05, 4.81, 27.05], [-1.06, 1.0, 46.48], [-2.27, 4.38, 46.48], [-5.45, 2.7, 46.27], [0.19, 3.46, 46.25], [-3.53, 1.94, 46.25], [-3.51, 1.94, 44.2], [0.18, 3.44, 44.2], [-3.52, 1.95, 42.16], [0.19, 3.42, 42.16], [-5.45, 2.69, 42.13], [-2.36, 4.43, 42.03], [-0.97, 0.94, 42.03], [-0.03, 3.5, 39.54], [-3.3, 1.86, 39.55], [-6.4, 0.13, 39.44], [-0.75, 0.87, 39.41], [-2.58, 4.51, 39.41], [-2.57, 4.51, 37.37], [-0.77, 0.86, 37.37], [-2.58, 4.51, 35.32], [-0.76, 0.86, 35.32], [-6.4, 0.13, 35.3], [-3.3, 1.87, 35.19], [-0.03, 3.5, 35.19], [-1.02, 0.89, 32.74], [-2.34, 4.48, 32.72], [-5.44, 2.69, 32.53], [0.17, 3.38, 32.57], [-3.48, 2.01, 32.54], [-3.35, 2.23, 30.5], [-0.04, 3.03, 30.57], [-3.52, 2.36, 28.44], [-0.06, 2.65, 28.55], [-5.57, 2.29, 28.86], [-1.92, 4.69, 28.64], [-0.21, 0.14, 28.67]], "largest_force_eV_per_A": 0.067}, "run_times": ["structure search with the learned potential PET-MAD and D3 (108 atoms): 204 s on 16 vCPUs (AMD EPYC).", "r²SCAN+rVV10 potentials and edges of a bulk crystal in our DFT code, 2 runs (6 to 12 atoms): 7 to 13 s each on 16 vCPUs (AMD EPYC, Intel Xeon).", "HSE06 band edges of a bulk crystal in our DFT code, 2 runs (6 to 12 atoms): 8 to 20 s each on 16 vCPUs (AMD EPYC).", "r²SCAN+rVV10 relaxation of a slab in our DFT code, 3 runs (36 to 108 atoms): 65 to 319 s each on 16 vCPUs (Intel Xeon).", "r²SCAN+rVV10 single point of a slab in our DFT code, 3 runs (36 to 108 atoms): 38 to 163 s each on 16 vCPUs (Intel Xeon)."]}